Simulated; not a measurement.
{"material": "P-4m2 Ga₂AsP(100) [zincblende (110)] on Pnma YCrO₃(001)", "family": "junctions of semiconductors and insulators", "design": {"substrate": "YCrO3", "film": "Ga2AsP", "fit": 1}, "method": "One abrupt interface between two stoichiometric slabs in vacuum, at 0 K, with the film strained to the substrate. Indices are on the axes of each space group's standard setting. Each crystal was relaxed beforehand in r²SCAN+rVV10 in VASP. The learned potential PET-MAD ranked its faces and endings, and with D3 chose the arrangement, and but for magnetic metals and some other magnets set the film's thinning and inner displacements and each slab's far face, which DFT holds as they are. r²SCAN+rVV10 in our DFT code (PAW, 480 eV, dipole correction) relaxed up to 6 Å on each side of the interface, and the same atoms of each slab alone, for up to three pairs of endings. The values are those of the pair with the highest work of separation less the cost of its two cuts, which is the potential's less what the bare slabs gain in DFT. Band edges are those of the unstrained bulk crystals in HSE06, plus any spin–orbit shift from r²SCAN in VASP, lined up by the atoms' potentials in each slab's middle, and followed to the interface along any field there.", "check_against_measurements": {"summary": "The valence offsets were compared with published measurements on 103 pairs, whatever face was measured, and the conduction offsets on 40, many of them derived from measured gaps. They were 0.91 and 0.93 eV off (root mean square). Half of the valence offsets were within 0.38 eV, but 19 missed by over 1 eV, and the worst by 3.9 eV. Sorted afterwards, those with a face that is said to be made neutral by a partly filled plane, or with a warning of a field, did no better than predicting no change, and those with a gap of over 6 eV were about 1.2 eV off. The work and the dipole are unchecked. About a fifth of the library was added after this comparison: most of its magnets, ordered alloys and semimetals, every crystal of over 24 atoms, and those with Pr, Nd or a noble gas.", "properties": {"valence offset": {"bar": "missed, with a mean error in a change of 0.92 eV, against a bar of 0.35 and 1.76 for predicting no change", "least_change_taken_as_resolved": "0.95 eV"}, "conduction offset": {"bar": "missed, with a mean error in a change of 0.70 eV, against a bar of 0.35 and 1.42 for predicting no change", "least_change_taken_as_resolved": "0.95 eV"}}}, "warnings": ["HSE06 can miss a magnet's gap by over 1 eV. It makes those of iron(III)'s and chromium(III)'s oxides too wide, and those of manganese(II)'s compounds too narrow.", "Under this face, Ga₂AsP's ordered cell has planes with unlike shares of As and P, where a random alloy's are alike. So its bare levels and the values belong to this ordering and ending, and needn't be the alloy's.", "Ga₂AsP is a small ordered cell, which stands for a crystal whose mixed atoms are usually disordered. Its gap and band edges may differ from a random one's by a few tenths of an eV.", "Nothing tests how far the two crystals would react in time, or whether this interface could be grown. Other faces, endings or oxygen contents can give very different values."], "substrate": {"formula": "YCrO3", "space_group": "Pnma", "lattice_lengths_A": [5.527, 7.524, 5.227], "face": "(001)", "cells_in_the_ending": 1, "outer_planes_before_relaxing": "O₂, O at 0.5 Å, Y₂Cr₂ at 1.0 Å, O at 1.6 Å", "on_the_relaxed_bare_face": "each element's outermost atom lies at a depth of 0.0 Å for O, 0.8 Å for Y and 0.9 Å for Cr", "space_group_note": "The group is that without the spins. The cell was relaxed in a magnetic order of lower symmetry.", "hse06_gap_eV": 4.43, "r2scan_rvv10_gap_without_spin_orbit_coupling_eV": 2.53, "spin_orbit_coupling_included": false, "bare_ionisation_energy_eV": 6.21, "bare_electron_affinity_eV": 1.77}, "film": {"formula": "Ga2AsP", "space_group": "P-4m2", "lattice_lengths_A": [3.912, 3.912, 5.561], "face": "(100)", "cells_in_the_ending": 1, "outer_planes_before_relaxing": "GaP, GaAs at 2.0 Å", "on_the_relaxed_bare_face": "each element's outermost atom lies at a depth of 0.0 Å for P, 0.6 Å for Ga and 2.2 Å for As", "note": "The lattice lengths are the unstrained crystal's, and the bare levels the strained film's.", "hse06_gap_eV": 1.76, "r2scan_rvv10_gap_without_spin_orbit_coupling_eV": 1.45, "spin_orbit_coupling_included": true, "bare_ionisation_energy_eV": 5.34, "bare_electron_affinity_eV": 3.58}, "fit": "2 cells of Ga₂AsP(100) on 1 of YCrO₃(001), with [001] along [100], in 41.6 Å² and 118 atoms; the film is strained by −0.6% and −3.8% in the plane and +1.0% along its normal", "values": {"valence_offset_eV": 1.91, "conduction_offset_eV": -0.77, "work_of_separation_J_per_m2": 1.55, "shortest_distance_across_A": 1.98, "interface_dipole_eV": 1.04, "alignment": "straddling (type I), with the lower conduction edge in Ga₂AsP and the higher valence edge in Ga₂AsP"}, "standard_errors": {}, "definitions": {"valence_offset_eV": "The film's valence edge less the substrate's.", "conduction_offset_eV": "The film's conduction edge less the substrate's.", "work_of_separation_J_per_m2": "The energy to part the interface into two relaxed slabs, with the film still strained.", "shortest_distance_across_A": "The shortest distance between an atom of the substrate and one of the film.", "interface_dipole_eV": "How far joining raises the film's levels against the substrate's, from where a common vacuum level puts them."}, "search": ["the learned potential PET-MAD, with D3's dispersion, relaxed 32 placings of 2 pairs of endings, and has a work of separation of 1.56 J/m² for this one", "YCrO₃ ends, before relaxing and in one cell of its face, in O₂, O at 0.5 Å, Y₂Cr₂ at 1.0 Å, O at 1.6 Å", "Ga₂AsP ends, before relaxing and in one cell of its face, in GaP, GaAs at 2.0 Å", "Ga₂AsP's indices are on its ordered cell's axes, and its (100) is the (110) face of its parent zincblende", "the potential has no spin, and was given Ga in place of Cr"], "other_endings": ["in the same DFT with Ga₂AsP ending in GaAs, GaP at 2.0 Å, which ranks 0.12 J/m² behind: valence offset +1.89 eV, conduction offset −0.78 eV, dipole +1.01 eV and work of separation 1.44 J/m², with a bare ionisation energy of 5.33 eV for Ga₂AsP and Ga–O nearest across (its joined cell's furthest atom, of O, moved 0.59 Å)"], "bonding": "shortest distance across 1.98 Å (Ga–O, the film's atom first); contacts within 1.17 times their covalent radii and 0.7 Å of both atoms' shortest: Ga–O 4.8 per nm² at 1.98 Å, P–Y 4.8 per nm² at 2.97–3.06 Å", "magnetism": ["bulk YCrO₃ is antiferromagnetic, with 2.8 µB on Cr, which came lowest from 4 collinear starts in VASP's r²SCAN before it was relaxed, by 7 meV for each magnetic atom; longer and non-collinear orders weren't tried, and the real crystal's may differ", "in our DFT code's spheres, which differ from VASP's, its magnetic atoms nearest the interface have 2.2 µB on Cr, against 2.2 µB on Cr at the bare face; inside the slab they have 2.3 µB on Cr", "YCrO₃'s cells are counted as magnetic ones, and its slab's moments needn't cancel", "YCrO₃'s edges leave out spin–orbit coupling", "with spins started as in the bulk, the joined cell has 0.0 µB, and its parts 0.0"], "moments_of_the_structures_atoms_bohr_magnetons": [-0.03, 0.03, -0.0, -0.0, 2.25, -2.25, 0.0, -0.0, 0.0, -0.0, 0.0, -0.0, -0.0, 0.0, -2.32, 2.32, -0.0, 0.0, 0.0, -0.0, -0.0, 0.0, -0.0, -0.0, 2.33, -2.33, -0.0, -0.0, 0.0, -0.0, -0.0, 0.0, 0.0, -0.0, -2.33, 2.33, 0.0, -0.0, 0.0, -0.0, 0.0, -0.0, -0.0, -0.0, 2.33, -2.33, 0.0, -0.0, -0.0, 0.0, 0.0, -0.0, 0.0, -0.0, -2.31, 2.31, 0.0, -0.0, 0.0, -0.0, -0.0, 0.0, -0.0, -0.0, 2.25, -2.25, -0.0, 0.0, -0.01, 0.01, -0.0, 0.0, 0.0, -0.0, -0.0, -0.0, 0.0, 0.0, 0.0, -0.0, 0.0, 0.0, -0.0, 0.0, 0.0, 0.0, 0.0, 0.0, -0.0, -0.0, 0.0, -0.0, -0.0, 0.0, 0.0, 0.0, -0.0, 0.0, -0.0, 0.0, -0.0, -0.0, -0.0, 0.0, -0.0, 0.0, 0.0, -0.0, -0.0, -0.0, -0.0, -0.0, 0.0, 0.0, -0.0, 0.0, 0.0, -0.0], "structure": {"cell_A": [[5.527, 0.0, 0.0], [0.0, 7.524, 0.0], [0.0, 0.0, 56.0]], "symbols": "O O O Y Cr Cr Y O O O O O O Y Cr Cr Y O O O O O O Y Cr Cr Y O O O O O O Y Cr Cr Y O O O O O O Y Cr Cr Y O O O O O O Y Cr Cr Y O O O O O O Y Cr Cr Y O O O Ga As Ga P Ga As Ga P Ga As Ga P Ga As Ga P Ga As Ga P Ga As Ga P Ga As Ga P Ga As Ga P Ga As Ga P Ga As Ga P Ga As Ga P Ga As Ga P", "substrate_atoms": 70, "positions_from_the_learned_potential_A": [[1.85, 3.59, 7.37], [1.85, 0.17, 7.37], [0.12, 5.64, 7.77], [2.95, 1.88, 8.16], [0.18, 7.49, 8.27], [0.18, 3.79, 8.27], [2.45, 5.64, 8.17], [5.23, 1.88, 8.44], [3.91, 4.14, 9.23], [3.91, 7.14, 9.23], [1.08, 4.11, 9.94], [1.08, 7.18, 9.94], [2.55, 1.88, 10.3], [5.15, 5.64, 10.71], [2.78, 7.52, 10.85], [2.78, 3.77, 10.85], [0.35, 1.88, 10.93], [2.97, 5.64, 11.4], [4.42, 3.33, 11.88], [4.43, 0.43, 11.88], [1.67, 3.35, 12.47], [1.67, 0.41, 12.47], [0.2, 5.64, 12.92], [3.14, 1.88, 13.38], [0.0, 0.0, 13.47], [0.0, 3.76, 13.47], [2.39, 5.64, 13.57], [5.33, 1.88, 14.03], [3.86, 4.17, 14.48], [3.86, 7.12, 14.48], [1.1, 4.17, 15.08], [1.1, 7.12, 15.08], [2.57, 1.88, 15.53], [5.15, 5.64, 15.99], [2.76, 0.0, 16.09], [2.76, 3.76, 16.09], [0.38, 1.88, 16.18], [2.96, 5.64, 16.64], [4.43, 3.35, 17.1], [4.43, 0.41, 17.1], [1.67, 3.35, 17.69], [1.67, 0.41, 17.69], [0.2, 5.64, 18.14], [3.14, 1.88, 18.61], [0.0, 0.0, 18.7], [0.0, 3.76, 18.7], [2.39, 5.64, 18.8], [5.33, 1.88, 19.26], [3.84, 4.17, 19.68], [3.84, 7.12, 19.68], [1.14, 4.15, 20.33], [1.14, 7.13, 20.33], [2.57, 1.88, 20.87], [5.15, 5.64, 21.15], [2.79, 7.52, 21.35], [2.79, 3.76, 21.35], [0.34, 1.88, 21.42], [2.95, 5.64, 21.92], [4.56, 3.58, 22.12], [4.57, 0.18, 22.12], [1.83, 3.43, 23.2], [1.83, 0.32, 23.2], [0.32, 5.64, 23.46], [2.99, 1.88, 24.39], [5.48, 7.52, 23.76], [5.48, 3.76, 23.76], [2.59, 5.65, 24.1], [5.19, 1.88, 23.93], [4.02, 3.98, 25.03], [4.03, 7.3, 25.03], [2.58, 5.65, 47.87], [3.8, 3.77, 48.63], [5.01, 3.77, 46.48], [0.86, 5.65, 46.31], [2.18, 5.65, 44.35], [3.66, 3.77, 44.42], [5.01, 3.77, 42.41], [0.86, 5.65, 42.41], [2.16, 5.63, 40.43], [3.62, 3.75, 40.43], [5.01, 3.77, 38.46], [0.86, 5.65, 38.46], [2.16, 5.63, 36.48], [3.62, 3.75, 36.48], [5.01, 3.77, 34.51], [0.86, 5.65, 34.5], [2.16, 5.63, 32.53], [3.62, 3.75, 32.53], [5.01, 3.75, 30.55], [0.86, 5.64, 30.57], [2.15, 5.64, 28.59], [3.61, 3.75, 28.59], [5.08, 3.82, 26.69], [1.0, 5.64, 26.57], [2.58, 1.89, 47.87], [3.8, 0.01, 48.63], [5.01, 0.01, 46.48], [0.86, 1.89, 46.31], [2.18, 1.89, 44.35], [3.66, 0.01, 44.42], [5.01, 0.01, 42.41], [0.86, 1.89, 42.41], [2.16, 1.87, 40.43], [3.62, 7.51, 40.43], [5.01, 0.01, 38.46], [0.86, 1.89, 38.46], [2.16, 1.87, 36.48], [3.62, 7.51, 36.48], [5.01, 0.01, 34.51], [0.86, 1.89, 34.5], [2.16, 1.87, 32.53], [3.62, 7.51, 32.53], [5.02, 7.52, 30.55], [0.86, 1.88, 30.57], [2.11, 1.88, 28.57], [3.61, 0.0, 28.59], [5.09, 7.46, 26.69], [0.94, 1.88, 26.55]], "relaxed_positions_A": [[1.85, 3.59, 7.37], [1.85, 0.17, 7.37], [0.12, 5.64, 7.77], [2.95, 1.88, 8.16], [0.18, 7.49, 8.27], [0.18, 3.79, 8.27], [2.45, 5.64, 8.17], [5.23, 1.88, 8.44], [3.91, 4.14, 9.23], [3.91, 7.14, 9.23], [1.08, 4.11, 9.94], [1.08, 7.18, 9.94], [2.55, 1.88, 10.3], [5.15, 5.64, 10.71], [2.78, 7.52, 10.85], [2.78, 3.77, 10.85], [0.35, 1.88, 10.93], [2.97, 5.64, 11.4], [4.42, 3.33, 11.88], [4.43, 0.43, 11.88], [1.67, 3.35, 12.47], [1.67, 0.41, 12.47], [0.2, 5.64, 12.92], [3.14, 1.88, 13.38], [0.0, 0.0, 13.47], [0.0, 3.76, 13.47], [2.39, 5.64, 13.57], [5.33, 1.88, 14.03], [3.86, 4.17, 14.48], [3.86, 7.12, 14.48], [1.1, 4.17, 15.08], [1.1, 7.12, 15.08], [2.57, 1.88, 15.53], [5.15, 5.64, 15.99], [2.76, 0.0, 16.09], [2.76, 3.76, 16.09], [0.38, 1.88, 16.18], [2.96, 5.64, 16.64], [4.43, 3.35, 17.1], [4.43, 0.41, 17.1], [1.67, 3.35, 17.69], [1.67, 0.41, 17.69], [0.2, 5.64, 18.14], [3.14, 1.88, 18.61], [0.0, 0.0, 18.7], [0.0, 3.76, 18.7], [2.39, 5.64, 18.8], [5.33, 1.88, 19.26], [3.85, 4.16, 19.68], [3.85, 7.12, 19.68], [1.14, 4.15, 20.3], [1.14, 7.14, 20.3], [2.6, 1.88, 20.81], [5.19, 5.64, 21.2], [2.81, 7.52, 21.32], [2.81, 3.77, 21.32], [0.4, 1.88, 21.43], [2.97, 5.64, 21.85], [4.58, 3.58, 22.16], [4.58, 0.18, 22.16], [1.81, 3.4, 23.05], [1.81, 0.36, 23.05], [0.33, 5.64, 23.44], [3.01, 1.88, 24.25], [5.51, 7.53, 23.79], [5.51, 3.75, 23.79], [2.62, 5.64, 24.03], [5.22, 1.88, 23.91], [3.92, 3.96, 24.97], [3.92, 7.32, 24.97], [2.56, 5.65, 47.83], [3.78, 3.77, 48.6], [4.99, 3.78, 46.45], [0.84, 5.66, 46.27], [2.16, 5.65, 44.31], [3.64, 3.77, 44.38], [4.99, 3.78, 42.37], [0.84, 5.65, 42.37], [2.14, 5.63, 40.4], [3.6, 3.75, 40.4], [4.99, 3.78, 38.42], [0.84, 5.65, 38.42], [2.14, 5.63, 36.45], [3.6, 3.75, 36.45], [4.99, 3.78, 34.47], [0.84, 5.65, 34.47], [2.14, 5.63, 32.5], [3.6, 3.75, 32.5], [4.99, 3.76, 30.52], [0.83, 5.64, 30.52], [2.11, 5.64, 28.53], [3.58, 3.75, 28.54], [5.01, 3.81, 26.62], [0.95, 5.64, 26.48], [2.56, 1.89, 47.83], [3.78, 0.01, 48.6], [4.99, 0.01, 46.45], [0.84, 1.89, 46.27], [2.16, 1.89, 44.31], [3.64, 0.01, 44.38], [4.99, 0.01, 42.37], [0.84, 1.89, 42.37], [2.14, 1.87, 40.4], [3.6, 7.52, 40.4], [4.99, 0.01, 38.42], [0.84, 1.89, 38.42], [2.14, 1.87, 36.45], [3.6, 7.52, 36.45], [4.99, 0.01, 34.47], [0.84, 1.89, 34.47], [2.14, 1.87, 32.5], [3.6, 7.52, 32.5], [4.99, 7.52, 30.52], [0.84, 1.88, 30.53], [2.06, 1.88, 28.51], [3.58, 0.01, 28.54], [5.01, 7.47, 26.62], [0.9, 1.88, 26.46]], "largest_force_eV_per_A": 0.061}, "run_times": ["structure search with the learned potential PET-MAD and D3 (118 atoms): 213 s on 16 vCPUs (AMD EPYC).", "r²SCAN+rVV10 potentials and edges of a bulk crystal in our DFT code, 2 runs (4 to 20 atoms): 7 to 12 s each on 16 vCPUs (AMD EPYC, Intel Xeon).", "HSE06 band edges of a bulk crystal in our DFT code, 2 runs (4 to 20 atoms): 6 to 19 s each on 16 vCPUs (AMD EPYC).", "r²SCAN+rVV10 relaxation of a slab in our DFT code, 5 runs (48 to 118 atoms): 70 to 1,072 s each on 16 vCPUs (Intel Xeon).", "r²SCAN+rVV10 single point of a slab in our DFT code, 5 runs (48 to 118 atoms): 34 to 696 s each on 16 vCPUs (Intel Xeon)."]}